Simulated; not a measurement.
{"material": "amorphous Mg₄₈Si₃₇Ta₁₅ oxide", "family": "silicate, aluminate and oxynitride glasses", "design": {"Al": 0, "Mg": 48, "Sr": 0, "La": 0, "Y": 0, "Sc": 0, "Ta": 15, "Ti": 0, "nitrogen": 0}, "nominal_atomic_percent": {"Mg": 18.5, "Si": 14.26, "Ta": 5.78, "O": 61.46}, "method": "One small cell of this glass, which a learned potential quenched from the melt. r²SCAN in the DFT code relaxed the atoms without spin, in a cell whose volume the potential had set, and HSE06 was run on the result. A gap lies between a cell's highest filled and lowest empty levels at Γ, so tail and defect states count. The formation energy is from the elements' crystals and O₂ and N₂ molecules, with no correction. The quench is many orders of magnitude faster than any real melt's, and the glass has no hydrogen or pores, so a deposited film may be denser or lighter. This composition may crystallise or unmix when it is really melted.", "check_against_measurements": "None of these values has been checked against measurements.", "atoms_in_the_cell": {"Mg": 15, "O": 49, "Si": 12, "Ta": 4}, "shows_crystalline_order": false, "formation_energy_ev_per_atom": -2.937, "r2scan_gap_ev": 4.164, "hse06_gap_ev": 5.324, "relaxation": {"converged": true, "steps": 7, "energy_change_ev": -0.134, "largest_force_left_ev_per_angstrom": 0.029}, "structure_from_the_learned_potential": {"cubic_cell_side_angstrom": 10.065, "positions_angstrom": {"Mg": [[3.809, 0.401, 9.937], [4.608, 1.057, 6.116], [1.888, 6.128, 5.43], [8.779, 7.654, 2.282], [7.001, 4.653, 9.02], [4.656, 5.72, 7.487], [2.49, 4.444, 3.406], [2.106, 7.985, 1.716], [10.027, 2.524, 2.516], [8.214, 6.019, 6.114], [6.959, 1.401, 7.751], [1.054, 3.012, 9.573], [7.828, 9.584, 5.119], [3.472, 9.659, 3.922], [4.444, 5.006, 0.528]], "O": [[4.573, 8.415, 2.851], [0.282, 1.139, 3.681], [0.676, 2.083, 6.57], [3.961, 1.49, 4.163], [6.227, 4.275, 0.836], [9.881, 1.992, 0.566], [7.569, 4.842, 4.456], [2.788, 6.859, 6.954], [5.851, 3.153, 3.484], [7.49, 7.799, 6.044], [8.118, 2.938, 1.996], [3.067, 6.338, 3.847], [3.603, 9.348, 5.786], [0.566, 4.922, 0.045], [0.586, 0.105, 8.285], [7.479, 0.669, 0.903], [3.505, 6.513, 1.374], [0.736, 4.34, 2.557], [7.71, 2.674, 9.208], [4.346, 4.195, 8.753], [6.678, 9.934, 3.591], [3.022, 9.123, 8.267], [1.346, 4.174, 7.843], [0.483, 6.98, 1.736], [8.644, 5.706, 8.538], [2.768, 2.155, 9.548], [4.837, 1.14, 1.747], [1.815, 4.132, 5.211], [0.676, 9.595, 5.712], [6.678, 4.996, 7.011], [4.433, 4.849, 5.657], [0.107, 6.135, 6.366], [7.136, 8.023, 1.227], [3.219, 2.542, 6.942], [0.869, 7.61, 8.905], [8.564, 0.654, 6.682], [5.644, 5.94, 2.889], [3.63, 3.479, 2.204], [9.172, 8.795, 3.778], [2.05, 9.445, 0.426], [6.168, 9.927, 6.64], [6.131, 2.391, 6.215], [5.059, 7.668, 7.192], [8.555, 5.601, 1.887], [5.709, 6.365, 9.512], [4.984, 1.48, 8.505], [7.122, 8.415, 8.639], [1.765, 9.006, 3.363], [5.146, 8.995, 0.213]], "Si": [[3.535, 8.286, 6.961], [4.25, 6.797, 2.813], [8.254, 2.074, 0.553], [1.769, 3.245, 6.526], [1.542, 9.093, 9.02], [6.242, 7.822, 9.885], [6.509, 8.449, 7.125], [4.515, 2.321, 2.887], [0.13, 5.433, 1.539], [0.085, 0.593, 6.802], [3.884, 2.663, 8.491], [0.462, 9.669, 4.049]], "Ta": [[7.005, 4.558, 2.475], [0.339, 5.906, 8.245], [6.047, 4.049, 5.449], [6.169, 9.732, 1.882]]}}, "structure_relaxed_by_dft": {"cubic_cell_side_angstrom": 10.065, "positions_angstrom": {"Mg": [[3.813, 0.418, 9.944], [4.592, 1.043, 6.136], [1.9, 6.164, 5.422], [8.761, 7.628, 2.293], [6.995, 4.659, 9.024], [4.635, 5.675, 7.377], [2.484, 4.448, 3.422], [2.065, 8.005, 1.684], [10.013, 2.5, 2.527], [8.222, 6.014, 6.129], [6.976, 1.396, 7.737], [1.053, 3.021, 9.599], [7.82, 9.597, 5.141], [3.471, 9.629, 3.939], [4.458, 5.095, 0.487]], "O": [[4.619, 8.42, 2.873], [0.186, 1.114, 3.703], [0.706, 2.054, 6.515], [3.971, 1.462, 4.196], [6.174, 4.221, 0.838], [9.871, 1.983, 0.564], [7.591, 4.857, 4.45], [2.826, 6.809, 6.971], [5.864, 3.136, 3.472], [7.506, 7.798, 6.062], [8.12, 2.965, 1.963], [3.075, 6.357, 3.844], [3.631, 9.298, 5.797], [0.568, 4.934, 0.048], [0.597, 0.111, 8.271], [7.448, 0.706, 0.879], [3.489, 6.558, 1.367], [0.714, 4.32, 2.555], [7.715, 2.701, 9.193], [4.33, 4.232, 8.73], [6.712, 10.032, 3.586], [3.016, 9.108, 8.258], [1.303, 4.151, 7.852], [0.472, 6.96, 1.789], [8.666, 5.715, 8.494], [2.782, 2.191, 9.564], [4.793, 1.116, 1.765], [1.806, 4.167, 5.232], [0.689, 9.569, 5.699], [6.663, 4.989, 7.014], [4.461, 4.767, 5.583], [0.134, 6.178, 6.379], [7.137, 8.075, 1.257], [3.218, 2.568, 6.95], [0.866, 7.618, 8.934], [8.582, 0.648, 6.683], [5.618, 5.918, 2.84], [3.599, 3.441, 2.261], [9.167, 8.752, 3.796], [2.035, 9.48, 0.417], [6.17, 9.914, 6.64], [6.122, 2.361, 6.205], [5.086, 7.641, 7.25], [8.526, 5.594, 1.822], [5.786, 6.366, 9.571], [4.985, 1.502, 8.512], [7.139, 8.428, 8.655], [1.758, 9.032, 3.336], [5.137, 9.003, 0.205]], "Si": [[3.563, 8.251, 6.983], [4.247, 6.815, 2.799], [8.253, 2.092, 0.53], [1.764, 3.251, 6.529], [1.544, 9.101, 9.011], [6.253, 7.86, 9.906], [6.525, 8.446, 7.144], [4.506, 2.301, 2.922], [0.114, 5.417, 1.54], [0.104, 0.573, 6.778], [3.885, 2.684, 8.492], [0.444, 9.653, 4.046]], "Ta": [[6.986, 4.523, 2.451], [0.361, 5.913, 8.235], [6.095, 4.018, 5.45], [6.172, 9.771, 1.903]]}}, "run_times": ["a learned potential's quench at 7 K/ps in LAMMPS, 4 melts to a run, 4 runs (399 to 403 atoms): 4,121 to 4,213 s each on 4 vCPUs (AMD EPYC).", "a learned potential's quench of 6 small cells in LAMMPS (80 atoms): 203 s on 4 vCPUs (AMD EPYC).", "r²SCAN relaxation, 6 runs (77 to 84 atoms): 22 to 81 s each on 16 vCPUs (AMD EPYC, Intel Xeon).", "r²SCAN single point, 6 runs (77 to 84 atoms): 6 to 21 s each on 16 vCPUs (AMD EPYC, Intel Xeon).", "HSE06 single point, 6 runs (77 to 84 atoms): 12 to 44 s each on 16 vCPUs (AMD EPYC, Intel Xeon)."]}